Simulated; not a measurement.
{"formula": "Fr2LiAl3F12", "space_group": "R-3m", "property": "orbital make-up of the electronic states", "method": {"name": "r²SCAN, with Löwdin's projections of the states", "program": "our DFT code", "known_error": "In our tests on 61 crystals, our DFT code and VASP agreed within 0.05 eV on a centre and 1 point on a share nine times in ten, but another choice of orbitals often changes a share by 10 to 60% of itself, and typically moves a centre by 0.1 eV, or by 0.3 for an early metal's d and 0.7 for a metal's p."}, "notes": ["Our DFT code projects the states on free atoms' orbitals, made orthogonal by Löwdin's method, and our own script averages over energy, so counts and shares are approximate.", "A shell's centre is the mean energy of the middle 80% of its filled states, over all its element's atoms, and its marks are the means around their 10% and 90% points. Its count includes its share of the bonds, so a formally empty shell has one too.", "What a shell has below the lowest energy that is counted, as in the 2s bands of N, O and F, is left out, so its count can be short.", "Energies are from the valence-band top, and states are counted down to −12 eV. A shell may have gaps between its marks, so its centre is a mean and needn't be a level. Weight in a distant band can pull a mark far out, and the centre too.", "The shares of the highest filled and the lowest empty state are means over any states that are degenerate with them. Those within 0.3 eV can differ, since a flatter band nearby can outweigh that state.", "The values leave out spin–orbit coupling.", "The remaining notes are on the crystal's structure and ground state.", "Nearly all the compounds of Fr from which the hull is built are copies of like elements' compounds, so a missing competing phase is likelier than usual.", "The gap of a halide in r²SCAN is typically 25 to 35% too narrow, by our tests.", "With spin–orbit coupling a gap in r²SCAN is usually too narrow, so it needn't be nearer the real one than the gap without."], "caution": "Some of these results are doubtful; see the notes after them.", "values": {"filled_shells": {"Al 3p": {"electrons_per_atom": 0.5, "centre_eV": -3.55, "lower_mark_eV": -4.9, "upper_mark_eV": -1.4}, "F 2p": {"electrons_per_atom": 5.7, "centre_eV": -1.76, "lower_mark_eV": -4.3, "upper_mark_eV": -0.1}}, "shares_within_0.3_eV_of_the_valence_band_top_percent": {"F 2p": 96, "the rest": 3}, "shares_within_0.3_eV_of_the_conduction_band_bottom_percent": {"F 2p": 2, "Al 3p": 1, "the rest": 97}, "shares_of_the_highest_filled_state_percent": {"F 2p": 98, "the rest": 2}, "shares_of_the_lowest_empty_state_percent": {"the rest": 100}}, "structure": {"cell": {"a": 6.999, "c": 17.678}, "sites": [["Fr", "6c", 0, 0, 0.3733], ["Li", "3a", 0, 0, 0], ["Al", "9d", 0.5, 0, 0.5], ["F", "18h", 0.1249, 0.8751, 0.1821], ["F", "18h", 0.1375, 0.8625, 0.9306]], "relaxed_in": "r²SCAN", "starting_structure": "a guess, made by putting other elements into another crystal's structure, with its cell estimated from like compounds, by learned potentials and a fit to DFT's volumes"}, "ground_state": {"method": "r²SCAN", "program": "our DFT code", "energy_above_hull_meV_per_atom": 0, "magnetic_order": "none"}, "notes_on_the_results": {"notes": ["The rest of the states lies in shells that aren't named, such as most elements' outer s, or in no orbital, as between the atoms. At the conduction-band bottom it is so large that the named shells are a poor description. Most metals' empty p shells aren't projected on, so their neighbours' counts and shares take in part of that weight."]}, "run_times": {"this_property": ["Our DFT code, r²SCAN single point with density of states (18 atoms, 5×5×5 k-mesh, 10×10×10 k-mesh for the density of states): 13 s on 16 vCPUs (AMD EPYC)."]}}